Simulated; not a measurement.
{"formula": "TaIr4Al3", "space_group": "P4/mmm", "property": "plasma frequency and Fermi velocity", "method": {"name": "r²SCAN", "program": "The DFT code and BoltzTraP2 26.3.1", "known_error": "In our tests on 28 metals, its plasma frequencies missed the measured ones by 13% in the median and were mostly too high, most of all in the magnets Fe and FeSn, at 1.7 and 2.6 times the measured."}, "notes": ["BoltzTraP2 interpolated the bands from 198 irreducible k-points. The sums over the Fermi surface are at 300 K, without spin–orbit coupling. The plasma frequency is Drude's, unscreened. All electrons are taken to have one mean free path λ, which isn't calculated. Correlations that make electrons heavier are left out."], "structure": {"cell": {"a": 2.928, "c": 13.053}, "sites": [["Ta", "1a", 0, 0, 0], ["Ir", "2h", 0.5, 0.5, 0.1466], ["Ir", "2h", 0.5, 0.5, 0.3836], ["Al", "1b", 0, 0, 0.5], ["Al", "2g", 0, 0, 0.2629]], "relaxed_in": "r²SCAN", "starting_structure": "a guess, made by putting other elements into another crystal's structure, and relaxing or resizing it with learned potentials"}, "values": {"plasma_frequency_eV": 5.61, "rms_fermi_velocity_1e5_m_per_s": 9.04, "resistivity_times_mean_free_path_1e-16_ohm_m2": 14.7, "lowest_plasma_frequency_eV": 5.36, "highest_plasma_frequency_eV": 5.73, "resistivity_times_mean_free_path_along_best_axis_1e-16_ohm_m2": 13.4, "resistivity_times_mean_free_path_along_worst_axis_1e-16_ohm_m2": 18.4}, "ground_state": {"method": "r²SCAN", "program": "dft", "energy_above_hull_meV_per_atom": 0, "magnetic_order": "none"}, "notes_on_the_results": {"notes": ["The plasma frequency is 5.73 eV in the ab plane and 5.36 along c, with a root mean square of 5.61. On their own k-mesh, these sums have 0.21 states per eV and atom at the Fermi level.", "The resistivity times λ is 13.4 × 10⁻¹⁶ Ω m² in the ab plane and 18.4 along c, with a harmonic mean of 14.7."]}, "run_times": {"this_property": ["r²SCAN single point with band energies, 2 runs (8 atoms, 507 k-points): 12 s (bands at 84 k-points) and 18 s (bands at 198 k-points) on 4 vCPUs (AMD EPYC).", "r²SCAN single point with band energies (8 atoms, 507 k-points, bands at 320 k-points): 8 s on 16 vCPUs (AMD EPYC).", "BoltzTraP2, band interpolation and Boltzmann transport, 2 runs (8 atoms, 8 bands): 19 s (198 irreducible k-points) and 20 s (84 irreducible k-points) on 4 vCPUs (AMD EPYC).", "Together these used 6.7 vCPU-minutes."]}}